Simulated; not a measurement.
{"material": "amorphous Si₆₆Mg₃₄ oxide", "family": "silicate, aluminate and oxynitride glasses", "design": {"Al": 0, "Mg": 34, "Sr": 0, "La": 0, "Y": 0, "Sc": 0, "Ta": 0, "Ti": 0, "nitrogen": 0}, "nominal_atomic_percent": {"Si": 24.81, "Mg": 12.78, "O": 62.41}, "method": "One small cell of this glass, which a learned potential quenched from the melt. r²SCAN in the DFT code relaxed the atoms without spin, in a cell whose volume the potential had set, and HSE06 was run on the result. A gap lies between a cell's highest filled and lowest empty levels at Γ, so tail and defect states count. The formation energy is from the elements' crystals and O₂ and N₂ molecules, with no correction. The quench is many orders of magnitude faster than any real melt's, and the glass has no hydrogen or pores, so a deposited film may be denser or lighter. This composition may crystallise or unmix when it is really melted.", "check_against_measurements": "None of these values has been checked against measurements.", "atoms_in_the_cell": {"Mg": 11, "O": 51, "Si": 20}, "shows_crystalline_order": false, "formation_energy_ev_per_atom": -2.899, "r2scan_gap_ev": 4.455, "hse06_gap_ev": 5.553, "relaxation": {"converged": true, "steps": 6, "energy_change_ev": -0.085, "largest_force_left_ev_per_angstrom": 0.011}, "structure_from_the_learned_potential": {"cubic_cell_side_angstrom": 10.375, "positions_angstrom": {"Mg": [[8.443, 2.909, 3.668], [5.959, 7.335, 3.546], [8.425, 5.981, 4.699], [3.783, 5.595, 0.628], [0.982, 7.152, 6.79], [2.314, 7.402, 3.85], [4.906, 10.328, 10.338], [2.593, 8.156, 9.791], [4.422, 10.051, 2.812], [1.171, 4.564, 4.627], [7.728, 5.817, 1.266]], "O": [[7.834, 1.128, 3.568], [0.17, 0.747, 8.068], [6.388, 8.803, 10.106], [2.795, 9.941, 6.523], [0.035, 3.018, 4.026], [6.809, 0.059, 5.71], [5.815, 6.618, 1.54], [0.021, 5.214, 0.803], [8.954, 9.511, 1.746], [4.694, 6.372, 6.722], [8.768, 9.241, 8.835], [3.44, 9.819, 9.15], [4.95, 0.649, 7.481], [4.123, 4.142, 5.196], [8.768, 3.425, 7.155], [0.363, 10.149, 0.047], [4.158, 6.636, 4.124], [7.665, 4.175, 4.916], [0.188, 7.625, 2.336], [8.034, 3.937, 2.045], [10.055, 5.486, 5.867], [8.196, 6.911, 2.893], [0.94, 8.439, 8.443], [10.309, 5.224, 8.445], [4.451, 1.136, 1.429], [1.093, 0.685, 4.886], [2.603, 1.706, 8.108], [6.395, 2.546, 0.567], [5.052, 3.155, 2.943], [2.927, 9.389, 3.859], [4.029, 3.757, 0.617], [6.159, 9.323, 3.436], [0.603, 1.014, 2.329], [4.355, 7.015, 9.774], [2.53, 2.559, 3.731], [6.852, 6.904, 5.315], [8.186, 6.904, 10.113], [1.122, 8.334, 5.265], [4.36, 8.859, 1.234], [0.882, 3.24, 6.951], [4.638, 1.511, 4.963], [2.271, 5.87, 5.794], [0.663, 3.013, 9.534], [1.507, 5.649, 3.058], [6.882, 7.665, 7.845], [8.874, 1.592, 0.827], [8.701, 9.038, 4.207], [6.851, 5.102, 7.269], [2.122, 6.727, 0.744], [6.391, 2.55, 6.624], [8.564, 3.852, 9.947]], "Si": [[3.86, 5.758, 5.462], [9.109, 8.278, 2.798], [6.317, 6.578, 6.799], [1.034, 1.793, 3.708], [1.972, 9.709, 5.139], [9.876, 0.403, 1.28], [0.921, 6.268, 1.693], [7.356, 3.805, 6.451], [4.936, 2.685, 1.351], [10.114, 4.344, 9.824], [10.344, 9.686, 8.888], [7.947, 2.927, 0.787], [5.291, 7.761, 0.488], [4.085, 2.857, 4.2], [3.389, 0.308, 7.809], [10.065, 4.365, 7.058], [1.049, 2.13, 8.186], [5.733, 1.167, 6.167], [7.39, 10.11, 4.188], [7.655, 8.098, 9.22]]}}, "structure_relaxed_by_dft": {"cubic_cell_side_angstrom": 10.375, "positions_angstrom": {"Mg": [[8.444, 2.913, 3.681], [5.974, 7.329, 3.551], [8.433, 6.01, 4.713], [3.729, 5.513, 0.479], [0.997, 7.181, 6.808], [2.321, 7.396, 3.914], [4.93, 10.313, 10.328], [2.652, 8.198, 9.858], [4.416, 10.011, 2.789], [1.205, 4.558, 4.646], [7.715, 5.825, 1.277]], "O": [[7.816, 1.144, 3.572], [0.178, 0.736, 8.074], [6.38, 8.79, 10.132], [2.782, 9.915, 6.527], [0.038, 3.032, 4.036], [6.776, 0.03, 5.681], [5.838, 6.636, 1.552], [0.038, 5.187, 0.822], [8.935, 9.518, 1.728], [4.703, 6.37, 6.732], [8.776, 9.224, 8.856], [3.47, 9.829, 9.133], [4.943, 0.683, 7.459], [4.098, 4.155, 5.181], [8.772, 3.422, 7.146], [0.372, 10.162, 0.058], [4.171, 6.644, 4.138], [7.687, 4.206, 4.913], [0.185, 7.649, 2.299], [8.025, 3.934, 2.051], [10.08, 5.491, 5.89], [8.212, 6.911, 2.896], [0.953, 8.443, 8.476], [10.286, 5.222, 8.465], [4.469, 1.106, 1.426], [1.101, 0.696, 4.897], [2.6, 1.709, 8.105], [6.39, 2.536, 0.563], [5.028, 3.168, 2.914], [2.922, 9.378, 3.87], [4.002, 3.688, 0.562], [6.178, 9.311, 3.393], [0.577, 1.006, 2.364], [4.372, 6.986, 9.763], [2.518, 2.585, 3.734], [6.853, 6.92, 5.329], [8.191, 6.898, 10.13], [1.11, 8.347, 5.275], [4.293, 8.821, 1.191], [0.884, 3.25, 6.966], [4.643, 1.522, 4.932], [2.287, 5.913, 5.794], [0.649, 3.001, 9.54], [1.489, 5.681, 3.086], [6.888, 7.655, 7.869], [8.881, 1.604, 0.839], [8.706, 9.048, 4.188], [6.865, 5.111, 7.264], [2.129, 6.71, 0.735], [6.405, 2.555, 6.57], [8.548, 3.858, 9.962]], "Si": [[3.874, 5.77, 5.469], [9.106, 8.289, 2.78], [6.322, 6.582, 6.812], [1.029, 1.802, 3.722], [1.965, 9.716, 5.135], [9.872, 0.407, 1.289], [0.92, 6.274, 1.7], [7.362, 3.819, 6.442], [4.916, 2.661, 1.34], [10.098, 4.332, 9.841], [10.348, 9.682, 8.907], [7.939, 2.924, 0.796], [5.278, 7.735, 0.496], [4.085, 2.871, 4.185], [3.393, 0.318, 7.791], [10.062, 4.367, 7.075], [1.046, 2.124, 8.19], [5.733, 1.167, 6.132], [7.389, 10.112, 4.161], [7.652, 8.089, 9.248]]}}, "run_times": ["a learned potential's quench at 7 K/ps in LAMMPS, 4 melts to a run, 4 runs (399 atoms): 4,050 to 5,088 s each on 4 vCPUs (AMD EPYC).", "a learned potential's quench of 6 small cells in LAMMPS (80 atoms): 322 s on 4 vCPUs (AMD EPYC).", "r²SCAN relaxation, 6 runs (80 to 82 atoms): 25 to 55 s each on 16 vCPUs (AMD EPYC, Intel Xeon).", "r²SCAN single point, 6 runs (80 to 82 atoms): 6 to 15 s each on 16 vCPUs (AMD EPYC, Intel Xeon).", "HSE06 single point, 6 runs (80 to 82 atoms): 13 to 23 s each on 16 vCPUs (AMD EPYC, Intel Xeon)."]}